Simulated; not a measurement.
{"material": "P6₃/mmc RhTe(10-10) on Pbca PdS₂(001)", "family": "metals on semiconductors and insulators", "design": {"substrate": "PdS2", "film": "RhTe", "fit": 1}, "method": "One abrupt interface between two stoichiometric slabs in vacuum, at 0 K, with the film strained to the substrate. Each crystal was relaxed beforehand in r²SCAN+rVV10 in VASP. The learned potential PET-MAD ranked its faces and endings, and with D3 chose the arrangement, and but for a ferromagnet set the film's thinning and inner displacements and each slab's far face, which DFT holds as they are. r²SCAN+rVV10 in our DFT code (PAW, 480 eV, dipole correction) relaxed up to 6 Å on each side of the interface, and the same atoms of each slab alone, for up to three pairs of endings. The values are those of the pair with the highest work of separation less what its two cuts cost in the potential. Band edges are those of the unstrained bulk crystals in HSE06, plus any spin–orbit shift from r²SCAN in VASP, lined up by the atoms' potentials in each slab's middle, and followed to the interface along any field there.", "check_against_measurements": {"summary": "The barriers were compared with published measurements on 249 pairs, whatever face was measured and with a pair's two barriers related by its measured gap, and were 0.45 eV off for electrons and 0.53 for holes (root mean square), with the largest misses on wide gaps. Their differences between two substrates under one metal beat predicting none, though for electrons only narrowly without the gaps of over 5 eV, but those between two metals on one substrate didn't: they were 0.44 eV off against 0.38, though 70% of those measured at 0.2 eV or more had the right sign. The works were compared with those of 62 pairs, mostly from liquid drops on ceramics or glass and then raised by 28% (the median by which the solid metals' calculated surface energies exceed their liquids' measured surface tensions), and were 0.76 J/m² too high on average, most of all on nitrides, SiC and diamond, and their differences were worse than predicting none (1.04 against 0.54 J/m²). The dipole is unchecked. Where two metals' barriers were calculated to differ by 0.65 eV or more, the measured difference was typically a third of that, so a ranking of metals is the calculation's, and may not hold in real contacts. The 25 electron barriers that were calculated at 0.6 eV or less, with 1.5 eV or more for holes, were 0.5 eV too low on average. About a fifth of the library was added after this comparison: most of its magnets, ordered alloys and semimetals, every crystal of over 24 atoms, and those with Pr, Nd or a noble gas. Eleven electron barriers with those metals, seven of them Cr's, were then 0.77 eV off, or 0.43 without Cr on BN, which was 2.2 eV too low. Three more were stopped unfinished.", "properties": {"electron barrier": {"bar": "missed, with an error in a change of substrate of 0.63 eV, against a bar of 0.40 and 1.31 for predicting no change", "least_change_taken_as_resolved": "0.65 eV"}, "hole barrier": {"bar": "missed, with an error in a change of substrate of 0.80 eV, against a bar of 0.40 and 1.71 for predicting no change", "least_change_taken_as_resolved": "0.8 eV"}}, "failed": {"a barrier's change between two metals on one substrate": "an error of 0.44 eV, against a bar of 0.40 and 0.38 for predicting no change", "work of separation": "an error in a change of 1.04 J/m², against a bar of 0.45 and 0.54 for predicting no change"}}, "known_limit": "Against measurements of liquid metals on crystals with a gap, this method's works of separation did worse than predicting no change. They are those of ideal, clean faces, and can be many times the measured ones, above all on diamond, SiC and nitrides.", "warnings": ["Nothing tests whether the two crystals would react, or whether this interface could be grown. Other faces, endings or oxygen contents can give very different values."], "caution": "Some of these results are doubtful; see the notes after them.", "substrate": {"formula": "PdS2", "space_group": "Pbca", "lattice_lengths_A": [5.48, 5.559, 7.543], "face": "(001)", "cells_in_the_ending": 1, "outer_planes_before_relaxing": "S₂, Pd₂ at 0.6 Å, S₂ at 1.2 Å", "hse06_gap_eV": 0.91, "spin_orbit_coupling_included": true, "bare_ionisation_energy_eV": 5.36, "bare_electron_affinity_eV": 4.45}, "film": {"formula": "RhTe", "space_group": "P6_3/mmc", "lattice_lengths_A": [4.006, 4.006, 5.693], "face": "(10-10)", "cells_in_the_ending": 1, "outer_planes_before_relaxing": "Te, Rh₂ at 1.2 Å, Te at 2.3 Å", "bare_work_function_eV": 4.81}, "fit": "4 cells of RhTe(10-10) on 3 of PdS₂(001), with [1-210] along [110], in 91.4 Å² and 172 atoms; the film is strained by +2.9% and −2.7% in the plane and +0.3% along its normal", "values": {"electron_barrier_eV": 0.38, "hole_barrier_eV": 0.53, "work_of_separation_J_per_m2": 0.38, "shortest_distance_across_A": 3.19, "interface_dipole_eV": -0.02}, "standard_errors": {"electron_barrier_eV": 0.2, "hole_barrier_eV": 0.2}, "definitions": {"electron_barrier_eV": "The substrate's conduction edge less the Fermi level.", "hole_barrier_eV": "The Fermi level less the substrate's valence edge.", "work_of_separation_J_per_m2": "The energy to part the interface into two relaxed slabs, with the film still strained.", "shortest_distance_across_A": "The shortest distance between an atom of the substrate and one of the film.", "interface_dipole_eV": "How far joining raises the film's levels against the substrate's, from where a common vacuum level puts them.", "standard_errors": "Rough allowances for tied endings, a field in a slab or charge in r²SCAN's bands. They aren't statistical, and leave out the method's own error."}, "search": ["the learned potential PET-MAD, with D3's dispersion, relaxed 32 placings, and has a work of separation of 0.39 J/m² for this one", "PdS₂ ends, before relaxing and in one cell of its face, in S₂, Pd₂ at 0.6 Å, S₂ at 1.2 Å", "RhTe ends, before relaxing and in one cell of its face, in Te, Rh₂ at 1.2 Å, Te at 2.3 Å"], "other_endings": [], "bonding": "shortest distance across 3.19 Å (Te–Pd, the film's atom first); contacts within 1.17 times their covalent radii and 0.7 Å of both atoms' shortest: Te–Pd 2.2 per nm² at 3.19–3.22 Å", "structure": {"cell_A": [[5.48, 5.559, 0.0], [-10.96, 5.559, 0.0], [0.0, 0.0, 50.4]], "symbols": "S S Pd Pd S S S S Pd Pd S S S S Pd Pd S S S S Pd Pd S S S S Pd Pd S S S S Pd Pd S S S S Pd Pd S S S S Pd Pd S S S S Pd Pd S S S S Pd Pd S S S S Pd Pd S S S S Pd Pd S S S S Pd Pd S S S S Pd Pd S S S S Pd Pd S S S S Pd Pd S S S S Pd Pd S S S S Pd Pd S S Te Rh Rh Te Te Rh Rh Te Te Rh Rh Te Te Rh Rh Te Te Rh Rh Te Te Rh Rh Te Te Rh Rh Te Te Rh Rh Te Te Rh Rh Te Te Rh Rh Te Te Rh Rh Te Te Rh Rh Te Te Rh Rh Te Te Rh Rh Te Te Rh Rh Te Te Rh Rh Te", "substrate_atoms": 108, "positions_from_the_learned_potential_A": [[-6.05, 4.93, 7.56], [-2.17, 7.71, 7.56], [-2.73, 5.54, 8.21], [-5.49, 8.32, 8.21], [-4.9, 6.16, 8.79], [-3.32, 8.94, 8.79], [-2.16, 6.17, 11.3], [-6.06, 3.39, 11.3], [-5.48, 5.56, 11.91], [-2.74, 8.34, 11.91], [-8.79, 4.95, 12.53], [-4.91, 7.73, 12.53], [-6.05, 4.95, 15.06], [-2.17, 7.73, 15.06], [-2.74, 5.56, 15.68], [-5.48, 8.34, 15.68], [-4.91, 6.17, 16.3], [-3.31, 8.95, 16.3], [-2.17, 6.17, 18.84], [-6.05, 3.39, 18.84], [-5.48, 5.56, 19.45], [-2.74, 8.34, 19.45], [-8.79, 4.95, 20.07], [-4.91, 7.73, 20.07], [-6.05, 4.95, 22.61], [-2.17, 7.73, 22.61], [-2.74, 5.56, 23.22], [-5.48, 8.34, 23.23], [-4.9, 6.17, 23.84], [-3.31, 8.95, 23.84], [-2.16, 6.19, 26.44], [-6.04, 3.38, 26.51], [-5.48, 5.56, 27.08], [-2.75, 8.35, 27.07], [-8.84, 4.98, 27.59], [-4.96, 7.77, 27.56], [-6.05, 10.48, 7.56], [-7.65, 7.71, 7.56], [-8.21, 5.54, 8.21], [-0.01, 2.76, 8.21], [0.58, 0.6, 8.79], [2.16, 3.38, 8.79], [-7.64, 6.17, 11.3], [-6.06, 8.95, 11.3], [0.0, 0.0, 11.91], [2.74, 2.78, 11.91], [2.17, 4.95, 12.53], [0.57, 2.17, 12.53], [-6.05, 10.51, 15.06], [-7.65, 7.73, 15.06], [-8.22, 5.56, 15.68], [0.0, 2.78, 15.68], [0.57, 0.61, 16.3], [2.17, 3.39, 16.3], [-7.65, 6.17, 18.84], [-6.05, 8.95, 18.84], [0.0, 0.0, 19.45], [2.74, 2.78, 19.45], [2.17, 4.95, 20.07], [0.57, 2.17, 20.07], [-6.05, 10.51, 22.61], [-7.65, 7.73, 22.61], [-8.22, 5.56, 23.22], [-0.0, 2.78, 23.21], [0.58, 0.62, 23.82], [2.16, 3.4, 23.82], [-7.63, 6.15, 26.37], [-6.06, 8.95, 26.26], [-0.01, 0.01, 26.85], [2.73, 2.78, 26.85], [2.2, 4.94, 27.49], [0.58, 2.15, 27.47], [-0.57, 4.93, 7.56], [-2.17, 2.15, 7.56], [2.75, 5.54, 8.21], [-0.01, 8.32, 8.21], [0.58, 6.16, 8.79], [-3.32, 3.38, 8.79], [3.32, 6.17, 11.3], [-0.58, 3.39, 11.3], [0.0, 5.56, 11.91], [-2.74, 2.78, 11.91], [-3.31, 4.95, 12.53], [0.57, 7.73, 12.53], [-0.57, 4.95, 15.06], [-2.17, 2.17, 15.06], [2.74, 5.56, 15.68], [0.0, 8.34, 15.68], [0.57, 6.17, 16.3], [-3.31, 3.39, 16.3], [3.31, 6.17, 18.84], [-0.57, 3.39, 18.84], [0.0, 5.56, 19.45], [-2.74, 2.78, 19.45], [-3.31, 4.95, 20.07], [0.57, 7.73, 20.07], [-0.57, 4.95, 22.61], [-2.17, 2.17, 22.61], [2.74, 5.56, 23.22], [-0.0, 8.34, 23.21], [0.58, 6.18, 23.83], [-3.32, 3.4, 23.83], [3.31, 6.22, 26.26], [-0.6, 3.43, 26.34], [0.02, 5.57, 26.99], [-2.74, 2.79, 27.01], [-3.29, 4.95, 27.68], [0.61, 7.7, 27.72], [-2.24, 4.51, 42.84], [-4.59, 4.11, 41.58], [-2.64, 2.12, 41.58], [2.55, 5.2, 40.61], [-3.61, 3.12, 39.37], [-0.53, 8.33, 38.27], [1.53, 6.25, 38.27], [-1.56, 1.04, 37.07], [-2.24, 4.51, 35.95], [-4.64, 4.17, 34.76], [-2.58, 2.08, 34.77], [2.55, 5.21, 33.67], [-3.61, 3.13, 32.44], [-3.33, 5.59, 31.41], [-1.17, 3.41, 31.46], [-1.57, 1.04, 30.19], [-9.09, 5.9, 42.84], [5.0, 5.5, 41.58], [-4.01, 9.07, 41.58], [-4.3, 6.59, 40.61], [-4.98, 10.07, 39.37], [3.58, 4.16, 38.27], [-5.32, 7.64, 38.27], [-2.93, 7.99, 37.07], [-9.09, 5.9, 35.95], [4.95, 5.55, 34.77], [-3.96, 9.03, 34.76], [-4.3, 6.6, 33.64], [-4.99, 10.07, 32.42], [0.78, 1.43, 31.46], [-8.03, 4.8, 31.42], [-2.86, 7.95, 30.2], [0.5, 7.29, 42.84], [-1.85, 6.89, 41.58], [0.1, 4.9, 41.58], [-0.19, 2.42, 40.61], [-0.87, 5.9, 39.37], [-3.27, 5.55, 38.27], [-1.21, 3.47, 38.27], [1.18, 3.82, 37.07], [0.5, 7.29, 35.95], [-1.9, 6.95, 34.76], [0.15, 4.86, 34.77], [-0.18, 2.43, 33.67], [-0.89, 5.91, 32.43], [-0.56, 8.39, 31.43], [1.58, 6.21, 31.47], [1.16, 3.84, 30.27], [-6.35, 8.68, 42.84], [2.26, 2.72, 41.58], [-6.75, 6.29, 41.58], [-7.04, 3.81, 40.61], [-7.72, 7.29, 39.37], [0.84, 1.39, 38.27], [-8.06, 4.86, 38.27], [-5.67, 5.21, 37.07], [-6.35, 8.68, 35.95], [2.21, 2.78, 34.77], [-6.69, 6.25, 34.76], [-7.04, 3.82, 33.65], [-7.71, 7.28, 32.41], [3.52, 4.22, 31.46], [-5.26, 7.6, 31.41], [-5.7, 5.22, 30.19]], "relaxed_positions_A": [[-6.05, 4.93, 7.56], [-2.17, 7.71, 7.56], [-2.73, 5.54, 8.21], [-5.49, 8.32, 8.21], [-4.9, 6.16, 8.79], [-3.32, 8.94, 8.79], [-2.16, 6.17, 11.3], [-6.06, 3.39, 11.3], [-5.48, 5.56, 11.91], [-2.74, 8.34, 11.91], [-8.79, 4.95, 12.53], [-4.91, 7.73, 12.53], [-6.05, 4.95, 15.06], [-2.17, 7.73, 15.06], [-2.74, 5.56, 15.68], [-5.48, 8.34, 15.68], [-4.91, 6.17, 16.3], [-3.31, 8.95, 16.3], [-2.17, 6.17, 18.84], [-6.05, 3.39, 18.84], [-5.48, 5.56, 19.45], [-2.74, 8.34, 19.45], [-8.79, 4.95, 20.07], [-4.91, 7.73, 20.07], [-6.05, 4.95, 22.61], [-2.17, 7.73, 22.61], [-2.74, 5.56, 23.23], [-5.48, 8.34, 23.24], [-4.9, 6.17, 23.85], [-3.31, 8.95, 23.85], [-2.16, 6.2, 26.43], [-6.03, 3.39, 26.49], [-5.47, 5.57, 27.07], [-2.74, 8.37, 27.05], [-8.83, 5.0, 27.6], [-4.95, 7.79, 27.57], [-6.05, 10.48, 7.56], [-7.65, 7.71, 7.56], [-8.21, 5.54, 8.21], [-0.01, 2.76, 8.21], [0.58, 0.6, 8.79], [2.16, 3.38, 8.79], [-7.64, 6.17, 11.3], [-6.06, 8.95, 11.3], [0.0, 0.0, 11.91], [2.74, 2.78, 11.91], [2.17, 4.95, 12.53], [0.57, 2.17, 12.53], [-6.05, 10.51, 15.06], [-7.65, 7.73, 15.06], [-8.22, 5.56, 15.68], [0.0, 2.78, 15.68], [0.57, 0.61, 16.3], [2.17, 3.39, 16.3], [-7.65, 6.17, 18.84], [-6.05, 8.95, 18.84], [0.0, 0.0, 19.45], [2.74, 2.78, 19.45], [2.17, 4.95, 20.07], [0.57, 2.17, 20.07], [-6.05, 10.51, 22.61], [-7.65, 7.73, 22.61], [-8.22, 5.56, 23.23], [-0.0, 2.78, 23.22], [0.58, 0.62, 23.84], [2.16, 3.39, 23.84], [-7.61, 6.16, 26.35], [-6.05, 8.96, 26.23], [0.01, 0.02, 26.81], [2.74, 2.8, 26.81], [2.21, 4.96, 27.48], [0.59, 2.17, 27.44], [-0.57, 4.93, 7.56], [-2.17, 2.15, 7.56], [2.75, 5.54, 8.21], [-0.01, 8.32, 8.21], [0.58, 6.16, 8.79], [-3.32, 3.38, 8.79], [3.32, 6.17, 11.3], [-0.58, 3.39, 11.3], [0.0, 5.56, 11.91], [-2.74, 2.78, 11.91], [-3.31, 4.95, 12.53], [0.57, 7.73, 12.53], [-0.57, 4.95, 15.06], [-2.17, 2.17, 15.06], [2.74, 5.56, 15.68], [0.0, 8.34, 15.68], [0.57, 6.17, 16.3], [-3.31, 3.39, 16.3], [3.31, 6.17, 18.84], [-0.57, 3.39, 18.84], [0.0, 5.56, 19.45], [-2.74, 2.78, 19.45], [-3.31, 4.95, 20.07], [0.57, 7.73, 20.07], [-0.57, 4.95, 22.61], [-2.17, 2.17, 22.61], [2.74, 5.56, 23.23], [-0.0, 8.34, 23.22], [0.57, 6.18, 23.85], [-3.32, 3.39, 23.85], [3.31, 6.23, 26.23], [-0.59, 3.45, 26.29], [0.03, 5.59, 26.96], [-2.73, 2.81, 26.98], [-3.27, 4.97, 27.69], [0.62, 7.71, 27.71], [-2.25, 4.5, 42.82], [-4.59, 4.1, 41.56], [-2.65, 2.11, 41.56], [2.55, 5.19, 40.59], [-3.62, 3.11, 39.35], [-0.54, 8.32, 38.25], [1.52, 6.24, 38.25], [-1.56, 1.03, 37.05], [-2.25, 4.5, 35.93], [-4.65, 4.16, 34.77], [-2.59, 2.08, 34.77], [2.55, 5.2, 33.66], [-3.62, 3.13, 32.43], [-3.32, 5.56, 31.44], [-1.19, 3.43, 31.47], [-1.57, 1.04, 30.22], [-9.1, 5.89, 42.82], [5.0, 5.49, 41.56], [-4.02, 9.06, 41.56], [-4.3, 6.58, 40.59], [-4.99, 10.06, 39.35], [3.57, 4.15, 38.25], [-5.33, 7.63, 38.25], [-2.93, 7.98, 37.05], [-9.1, 5.89, 35.93], [4.94, 5.54, 34.76], [-3.96, 9.02, 34.76], [-4.3, 6.59, 33.64], [-4.99, 10.05, 32.42], [0.79, 1.4, 31.47], [-8.05, 4.83, 31.44], [-2.88, 7.94, 30.24], [0.49, 7.28, 42.82], [-1.85, 6.88, 41.56], [0.09, 4.89, 41.56], [-0.19, 2.41, 40.59], [-0.88, 5.89, 39.35], [-3.28, 5.54, 38.25], [-1.22, 3.46, 38.25], [1.18, 3.81, 37.05], [0.49, 7.28, 35.93], [-1.91, 6.93, 34.76], [0.15, 4.85, 34.77], [-0.19, 2.42, 33.66], [-0.89, 5.9, 32.42], [-0.56, 8.35, 31.45], [1.56, 6.22, 31.48], [1.15, 3.83, 30.29], [-6.36, 8.67, 42.82], [2.26, 2.71, 41.56], [-6.76, 6.28, 41.56], [-7.04, 3.8, 40.59], [-7.73, 7.28, 39.35], [0.83, 1.38, 38.25], [-8.07, 4.85, 38.25], [-5.67, 5.2, 37.05], [-6.36, 8.67, 35.93], [2.21, 2.76, 34.77], [-6.7, 6.25, 34.76], [-7.05, 3.81, 33.64], [-7.72, 7.27, 32.41], [3.53, 4.18, 31.47], [-5.29, 7.61, 31.44], [-5.72, 5.2, 30.23]], "largest_force_eV_per_A": 0.011}, "notes_on_the_results": {"warnings": ["The Fermi level has reached r²SCAN's own valence band, whose carriers hold it back, so the barriers are less sure. The edges are read just behind the relaxed atoms."]}, "run_times": ["structure search with the learned potential PET-MAD and D3 (172 atoms): 259 s on 16 vCPUs (AMD EPYC).", "r²SCAN+rVV10 potentials and edges of a bulk crystal in our DFT code (12 atoms): 5 s on 16 vCPUs (AMD EPYC).", "HSE06 band edges of a bulk crystal in our DFT code (12 atoms): 8 s on 16 vCPUs (AMD EPYC).", "r²SCAN+rVV10 relaxation of a slab in our DFT code, 3 runs (64 to 172 atoms): 49 to 546 s each on 16 vCPUs (AMD EPYC).", "r²SCAN+rVV10 single point of a slab in our DFT code (172 atoms): 261 s on 60 vCPUs (AMD EPYC).", "r²SCAN+rVV10 single point of a slab in our DFT code, 2 runs (64 to 108 atoms): 75 to 114 s each on 16 vCPUs (AMD EPYC, Intel Xeon)."]}